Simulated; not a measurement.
{"formula": "Y7FeBr12", "space_group": "P-1", "property": "magnetic ground state among collinear orders", "method": {"name": "r²SCAN+rVV10", "program": "dft", "known_error": "On insulators without a U in our tests, it told rightly whether a magnet has a net moment or is an antiferromagnet in 124 of 135, missed measured ordered moments by 0.4 μB on average, and gave an order to 9 of 22 that really have none. Its competing phases and elements may have used any of our builds. Put on one zero, their energies agreed within 0.13 meV per atom in nine of ten, but about one magnetic run in fifty ended in another state."}, "notes": ["The moments are spins alone, and a site's is that within a sphere whose radius is about 0.4 of its atom's shortest bond.", "A label such as Y6 counts that element's sites, in the structure's order.", "Without a U, the gap in r²SCAN+rVV10 of a compound with moments on an open d shell can be several times too narrow."], "caution": "Some of these results are doubtful; see the notes after them.", "values": {"magnetic_order": "ferrimagnetic", "kind_of_order_is_decided_in_this_method": false, "net_moment_μB_per_formula_unit": 1.0, "magnetisation_T": 0.019, "site_moments_μB": {"Y6": 0.07, "Y2": 0.08, "Y5": 0.08, "Y3": 0.08, "Y1": 0.07, "Y7": 0.07, "Fe2": -0.54, "Fe1": -0.54}, "list_of_orders_from_another_structure_or_filling": [{"order": "spins opposed in 2/3 of the Fe–Fe pairs at 9.00 Å", "energy_meV_per_magnetic_atom": -1.7}, {"order": "spins opposed in half of the Fe–Fe pairs at 9.00 Å", "energy_meV_per_magnetic_atom": -1.2}, {"order": "spins opposed in 1/3 of the Fe–Fe pairs at 9.00 Å", "energy_meV_per_magnetic_atom": -1.1}, {"order": "parallel spins on Fe", "energy_meV_per_magnetic_atom": 0}, {"order": "spins opposed in all of the Fe–Fe pairs at 9.00 Å", "energy_meV_per_magnetic_atom": 34}]}, "structure": {"cell": {"a": 8.985, "b": 9.02, "c": 15.703, "alpha": 94.15, "beta": 94.15, "gamma": 107.16}, "sites": [["Y", "2i", 0.0246, 0.7378, 0.0513], ["Y", "2i", 0.0556, 0.1261, 0.1518], ["Y", "2i", 0.2055, 0.4126, 0.5133], ["Y", "2i", 0.2548, 0.2559, 0.745], ["Y", "2i", 0.2974, 0.0887, 0.988], ["Y", "2i", 0.449, 0.373, 0.3457], ["Y", "2i", 0.4747, 0.7614, 0.4487], ["Fe", "1a", 0, 0, 0], ["Fe", "1h", 0.5, 0.5, 0.5], ["Br", "2i", 0.0415, 0.4347, 0.1154], ["Br", "2i", 0.0686, 0.8433, 0.2364], ["Br", "2i", 0.113, 0.266, 0.3393], ["Br", "2i", 0.1411, 0.6911, 0.4625], ["Br", "2i", 0.1877, 0.1057, 0.5777], ["Br", "2i", 0.2216, 0.5382, 0.6957], ["Br", "2i", 0.2729, 0.9724, 0.8039], ["Br", "2i", 0.3101, 0.3888, 0.9164], ["Br", "2i", 0.3575, 0.8056, 0.035], ["Br", "2i", 0.3933, 0.2335, 0.1616], ["Br", "2i", 0.4201, 0.654, 0.263], ["Br", "2i", 0.4596, 0.0644, 0.3846]], "relaxed_in": "r²SCAN+rVV10", "starting_structure": "a guess, made by putting other elements into another crystal's structure, and relaxing or resizing it with learned potentials"}, "ground_state": {"method": "r²SCAN+rVV10", "program": "dft", "energy_above_hull_meV_per_atom": 0}, "notes_on_the_results": {"notes": ["By their coarse meshes of k-points, the list's energies can be several meV off.", "The runs in the list of orders had another structure, spin state or filling of the orbitals than the ground state, so their energies don't measure the coupling of its spins.", "The crystal's relaxation began in space group R-3 with 20 atoms in the primitive cell, and didn't keep that symmetry.", "The magnetic order is undecided, since an order that lay near or below parallel spins in rougher runs has no final run on this structure. The values are for the lowest that has one. The largest moments, on Fe, are outweighed by an opposed spin that is spread over the other atoms and between them.", "This is the lowest state found from 11 collinear starts. The list's distances and energies, per Fe, are from rougher runs with fewer k-points, on the structure to which parallel spins first relaxed. With the two compared states relaxed and with the full k-points, the best other state whose large spins aren't parallel (spins opposed in 1/3 of the pairs at 9.00 Å) lies 1.9 meV per Fe higher. The list leaves out the state without moments, which lies at +124.", "Parallel spins gain 45 meV per Fe on leaving the crystal's symmetry, under which the electrons share a degenerate level's orbitals equally. That comes from filling some of those orbitals rather than others, together with the distortion, and mostly from the filling if the atoms hardly move.", "Another order, which lay 1.7 meV per Fe below parallel spins in the rougher runs, has no final run on this state's structure. So their lead may be smaller."]}}